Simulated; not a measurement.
{"formula": "AcSI", "space_group": "R-3m", "property": "band gap", "method": {"name": "HSE06, without phonons or spin–orbit coupling, but for the values that name the coupling", "program": "dft", "known_error": "In our tests on 150 semiconductors to which it gave 1 to 4 eV, HSE06 missed the measured gap by 0.3 eV on average, and was up to about 1 eV too narrow in ionic ones."}, "notes": ["HSE06's band edges were sought on its k-mesh, at points where the ground state's bands lie at or near their edges, and where its own levels pointed to a narrower gap. So a place that symmetry doesn't fix is usually taken from those bands, and is only rough.", "The change that spin–orbit coupling makes to the gap is from HSE06 made self-consistent with it.", "In our tests on 16 gaps under 4 eV, HSE06 with the coupling was 0.2 eV narrower than measured on average, and it can be 1 eV narrower in an ionic crystal.", "Coordinates of k are in the reciprocal axes of the conventional cell."], "structure": {"cell": {"a": 4.888, "c": 33.155}, "sites": [["Ac", "6c", 0, 0, 0.1098], ["S", "6c", 0, 0, 0.1995], ["I", "6c", 0, 0, 0.3821]], "relaxed_in": "r²SCAN+rVV10", "starting_structure": "a guess, made by putting other elements into another crystal's structure, and relaxing or resizing it with learned potentials"}, "values": {"band_gap_eV": 3.96, "gap_type": "indirect", "valence_top_at": "Γ", "conduction_bottom_at": "near k = (0.33, 0.33, 0)", "least_direct_gap_eV": 4.23, "least_direct_gap_at": "near k = (0.33, 0.33, 0)", "band_gap_with_spin_orbit_eV": 3.85, "least_direct_gap_with_spin_orbit_eV": 4.19}, "ground_state": {"method": "r²SCAN+rVV10", "program": "dft", "energy_above_hull_meV_per_atom": 20, "band_gap_eV": 3.36, "band_gap_with_spin_orbit_eV": 3.27, "magnetic_order": "none"}, "notes_on_the_results": {"notes": ["The remaining notes are on the crystal's structure and ground state.", "The crystal lies 20 meV per atom above another structure of this formula, one built by analogy with a form of LaSI, in space group Pbca."]}, "run_times": {"this_property": ["HSE06 single point with band energies, 2 runs (6 atoms): 8 s (25 k-points, bands at 1 k-point) and 18 s (32 k-points, bands at 2 k-points) on 16 vCPUs (AMD EPYC).", "HSE06+SOC single point with band energies (6 atoms, 25 k-points, bands at 1 k-point): 4.5 min on 32 vCPUs (Intel Xeon).", "Together these used 2.5 vCPU-hours."]}}